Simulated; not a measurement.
{"formula": "Ba5Ru3O12", "space_group": "Pnma", "property": "effective masses", "method": {"name": "r²SCAN without spin–orbit coupling or phonons, as the bare bands' conductivity masses, averaged over each edge's carriers at 300 K", "program": "The DFT code and BoltzTraP2 26.3.1"}, "notes": ["A carrier's mass is the harmonic mean over directions.", "The distance to the next band is the least at one k-point, among the states within 0.1 eV of the edge.", "The moments are held in their order, which a real crystal may have lost at 300 K. Another order, even of nearly the same energy, can halve or double a heavy mass.", "Values are capped at 50 mₑ. A heavier mass is only rough, and the interpolation's noise can make it far too light.", "Coordinates of k are in the reciprocal axes of the conventional cell.", "The remaining notes are on the crystal's structure and ground state.", "r²SCAN can choose the wrong magnetic order, or give one to a crystal that really has none."], "caution": "Some of these results are doubtful; see the notes after them.", "structure": {"cell": {"a": 10.93, "b": 5.883, "c": 19.743}, "sites": [["Ba", "4c", 0.0255, 0.25, 0.0734], ["Ba", "4c", 0.0447, 0.25, 0.6763], ["Ba", "4c", 0.1841, 0.25, 0.8694], ["Ba", "4c", 0.1986, 0.25, 0.2453], ["Ba", "4c", 0.3873, 0.25, 0.0301], ["Ru", "4c", 0.1938, 0.25, 0.4301], ["Ru", "4c", 0.2838, 0.25, 0.5573], ["Ru", "4c", 0.3784, 0.25, 0.6727], ["O", "4c", 0.1086, 0.25, 0.5231], ["O", "4c", 0.2815, 0.25, 0.7522], ["O", "4c", 0.3089, 0.25, 0.3597], ["O", "4c", 0.4637, 0.25, 0.5802], ["O", "8d", 0.0177, 0.5205, 0.205], ["O", "8d", 0.0965, 0.0164, 0.3954], ["O", "8d", 0.1924, 0.5258, 0.9836], ["O", "8d", 0.2429, 0.5158, 0.1295]], "relaxed_in": "r²SCAN", "starting_structure": "a guess, made by putting other elements into another crystal's structure, and relaxing or resizing it with learned potentials"}, "values": {"electron_mass_mₑ": 12, "electron_masses_by_direction_mₑ": {"along b": 4.3, "along a": "over 50", "along c": "over 50"}, "electron_density_of_states_mass_mₑ": 13, "effective_density_of_conduction_states_at_300_K_per_cm3": 1.1e+21, "conduction_bottom_at": "zone-boundary point k = (0.5, 0, 0)", "distance_to_the_next_conduction_band_of_its_spin_eV": 0.0, "hole_mass_mₑ": 11, "hole_masses_by_direction_mₑ": {"along b": 3.8, "along a": "over 50", "along c": "over 50"}, "hole_density_of_states_mass_mₑ": 8.3, "effective_density_of_valence_states_at_300_K_per_cm3": 5.9e+20, "valence_top_at": "zone-boundary point k = (0.5, 0, 0.5)", "distance_to_the_next_valence_band_of_its_spin_eV": 0.0}, "ground_state": {"method": "r²SCAN", "program": "dft", "energy_above_hull_meV_per_atom": 0, "magnetic_order": "antiferromagnetic"}, "notes_on_the_results": {"notes": ["Electrons, whose edge lies at the zone-boundary point k = (0.5, 0, 0): 4.33 mₑ along b, 69 along a and 410 along c, with a harmonic mean of 12.1. Their density-of-states mass, with all bands and valleys, is 12.8 mₑ. Two bands of one spin meet at the edge, to within 5 meV.", "The valence band comes within 0.02 eV of its top at the zone-boundary point k = (0.5, 0, 0) too.", "Holes, whose edge lies at the zone-boundary point k = (0.5, 0, 0.5): 3.84 mₑ along b, 71 along a and 1300 along c, with a harmonic mean of 10.9. Their band comes within 0.02 eV of that edge at the zone-boundary point k = (0.5, 0, 0), where the gap counts as direct. Their density-of-states mass, with all bands and valleys, is 8.25 mₑ. Two bands of one spin meet at the edge, to within 5 meV.", "HSE06 puts the conduction bottom at Γ, so the electrons' masses may differ from these.", "HSE06 puts the valence top at Γ, so the holes' masses may differ from these.", "The gap of these bands, 0.48 eV, is well under HSE06's, 1.83, but HSE06 can overstate the gaps of such compounds, so either may be the nearer.", "The real crystal may be a metal, without these band edges.", "A check of the slopes at some points suggests that the interpolation makes the electrons about 8% too heavy.", "The remaining notes are on the crystal's structure and ground state.", "Without a U, the gap in r²SCAN of a compound with moments on an open d shell can be several times too narrow.", "The ground state leaves out spin–orbit coupling, which is strong on Ru, and can change or remove the moments, and with them the order and any gap."], "on_the_method": {"known_error": "We have no test on magnets or on bands as narrow as its electrons' and holes', whose masses depend strongly on the functional, and whose real carriers often hop as small polarons."}}, "run_times": {"this_property": ["r²SCAN single point with band energies, 7 runs (80 atoms, 36 k-points, spin-polarised): from 85 s (bands at 2 k-points) to 20 min (bands at 160 k-points) on 16 vCPUs (AMD EPYC), summing to 80 min.", "BoltzTraP2, band interpolation and Boltzmann transport (80 atoms, 36 bands, 54 irreducible k-points): 4 s on 4 vCPUs (Intel Xeon).", "Together these used 21 vCPU-hours."]}}